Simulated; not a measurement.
{"series": "Core-level shifts of the host's atoms around a guest on a site of Te next to a vacancy of Cd in zinc-blende CdTe", "what_changes": "the guest and the charge, and with them at times the shape or the kind of site", "about": "These values are gathered from the members' own records, and the series may have further members that aren't given here. A pair of members is compared in the methods that have both. The methods disagree on it if two put it in opposite orders, each by more than any stated margin, and it's otherwise too close to tell if one is within that margin. Signs are counted likewise. A percentage is null where the mean size is within the margin. Agreement between methods doesn't show that they're right.", "quantities": [{"quantity": "the Cd 3d shift of the defect's own Cd, or else of the one whose bonds it changes most, or if our count of bonds finds none, of the one within 5.5 Å that has the largest initial-state shift, against its own site in the perfect crystal (or, if it's on none, the mean of the sites), in eV", "methods_and_checks": ["Each is a ΔSCF shift in VASP, with a whole core hole, on r²SCAN's structure in a cell of 216 sites, and is positive for a higher binding energy. A small v is a vacancy. This method missed its lab check: r²SCAN's shifts of hosts' atoms were a mean 56% off those measured for the same bonds at surfaces, at interfaces and in films, mostly too large at charged defects and too small at neutral ones, and its shifts of guests were 89% off. That of Si–H in silicon had the wrong sign, and no metal's line was checked."], "members": [{"member": "Br_Te–v_Cd(-1)", "note": "The Cd is on or near a site of its own, 2.8 Å from the nearest part of the defect, and has 3 Te at 2.82 Å and 1 Br at 2.84 Å.", "r²SCAN": 0.05, "HSE06": 0.06, "PBEsol": 0.02}, {"member": "Cl_Te–v_Cd(-1)", "note": "The Cd is on or near a site of its own, 2.7 Å from the nearest part of the defect, and has 1 Cl at 2.74 Å and 3 Te at 2.82 Å.", "r²SCAN": 0.07, "HSE06": 0.09, "PBEsol": 0.04}, {"member": "F_Te–v_Cd(+1)", "note": "The Cd is on or near a site of its own, 2.2 Å from the nearest part of the defect, and has 1 F at 2.20 Å and 3 Te at 2.80 to 2.92 Å.", "r²SCAN": 0.24, "HSE06": 0.27, "PBEsol": 0.21}, {"member": "F_Te–v_Cd(-1)", "note": "The Cd is on or near a site of its own, 2.2 Å from the nearest part of the defect, and has 1 F at 2.21 Å and 3 Te at 2.82 to 2.88 Å. Another Cd's initial-state shift in r²SCAN is the other way, +0.20 eV against this one's -0.40.", "r²SCAN": -0.16, "HSE06": -0.14, "PBEsol": -0.18}, {"member": "I_Te–v_Cd(-1)", "note": "The Cd is on or near a site of its own, 3.0 Å from the nearest part of the defect, and has 3 Te at 2.81 to 2.82 Å and 1 I at 2.98 Å.", "r²SCAN": 0.02, "HSE06": 0.03, "PBEsol": 0.0}], "agreement": {"margin": 0.1, "all methods": {"on_each_member's_sign": {"agree": 2, "disagree": 0, "too_close_to_tell": 3}, "on_each_pair's_order": {"agree": 7, "disagree": 0, "too_close_to_tell": 3}}, "HSE06 against r²SCAN": {"on_each_member's_sign": {"agree": 2, "disagree": 0, "too_close_to_tell": 3}, "on_each_pair's_order": {"agree": 7, "disagree": 0, "too_close_to_tell": 3}, "mean_difference": 0.018, "mean_absolute_difference_as_percent_of_the_mean_size": 16.7, "mean_absolute_difference_in_changes_between_members_as_percent_of_their_mean_size": 5.9}, "PBEsol against r²SCAN": {"on_each_member's_sign": {"agree": 2, "disagree": 0, "too_close_to_tell": 3}, "on_each_pair's_order": {"agree": 7, "disagree": 0, "too_close_to_tell": 3}, "mean_difference": -0.026, "mean_absolute_difference_as_percent_of_the_mean_size": 24.1, "mean_absolute_difference_in_changes_between_members_as_percent_of_their_mean_size": 3.5}}}, {"quantity": "the Te 3d shift of the defect's own Te, or else of the one whose bonds it changes most, or if our count of bonds finds none, of the one within 5.5 Å that has the largest initial-state shift, against its own site in the perfect crystal (or, if it's on none, the mean of the sites), in eV", "methods_and_checks": ["Each is a ΔSCF shift in VASP, with a whole core hole, on r²SCAN's structure in a cell of 216 sites, and is positive for a higher binding energy. A small v is a vacancy. This method missed its lab check: r²SCAN's shifts of hosts' atoms were a mean 56% off those measured for the same bonds at surfaces, at interfaces and in films, mostly too large at charged defects and too small at neutral ones, and its shifts of guests were 89% off. That of Si–H in silicon had the wrong sign, and no metal's line was checked."], "members": [{"member": "Br_Te–v_Cd(-1)", "note": "The Te is on or near a site of its own, 2.5 Å from the nearest part of the defect, and has 3 Cd at 2.77 to 2.79 Å.", "r²SCAN": -0.73, "HSE06": -0.76, "PBEsol": -0.66}, {"member": "Cl_Te–v_Cd(-1)", "note": "The Te is on or near a site of its own, 2.5 Å from the nearest part of the defect, and has 3 Cd at 2.77 to 2.79 Å.", "r²SCAN": -0.74, "HSE06": -0.76, "PBEsol": -0.67}, {"member": "F_Te–v_Cd(+1)", "note": "The Te is on or near a site of its own, 2.2 Å from the nearest part of the defect, and has 1 Te at 2.81 Å and 2 Cd at 2.87 to 2.91 Å. With the hole the lowest empty level lies only 0.18 eV in r²SCAN and 0.15 eV in PBEsol above the highest filled one, at this k-point, and the far atoms feel only part of the charge that they do of a hole in the perfect crystal (72% in PBEsol). So some charge may have fallen towards that hole, or another final state may lie close by, and this shift is less sure.", "r²SCAN": 0.69, "HSE06": 0.76, "PBEsol": 0.58}, {"member": "F_Te–v_Cd(-1)", "note": "The Te is on or near a site of its own, 2.5 Å from the nearest part of the defect, and has 3 Cd at 2.77 to 2.79 Å.", "r²SCAN": -0.74, "HSE06": -0.77, "PBEsol": -0.67}, {"member": "I_Te–v_Cd(-1)", "note": "The Te is on or near a site of its own, 2.5 Å from the nearest part of the defect, and has 3 Cd at 2.77 to 2.79 Å.", "r²SCAN": -0.72, "HSE06": -0.75, "PBEsol": -0.65}], "agreement": {"margin": 0.1, "all methods": {"on_each_member's_sign": {"agree": 5, "disagree": 0}, "on_each_pair's_order": {"agree": 4, "disagree": 0, "too_close_to_tell": 6}}, "HSE06 against r²SCAN": {"on_each_member's_sign": {"agree": 5, "disagree": 0}, "on_each_pair's_order": {"agree": 4, "disagree": 0, "too_close_to_tell": 6}, "mean_difference": -0.008, "mean_absolute_difference_as_percent_of_the_mean_size": 5.0, "mean_absolute_difference_in_changes_between_members_as_percent_of_their_mean_size": 7.3}, "PBEsol against r²SCAN": {"on_each_member's_sign": {"agree": 5, "disagree": 0}, "on_each_pair's_order": {"agree": 4, "disagree": 0, "too_close_to_tell": 6}, "mean_difference": 0.034, "mean_absolute_difference_as_percent_of_the_mean_size": 10.8, "mean_absolute_difference_in_changes_between_members_as_percent_of_their_mean_size": 12.5}}}]}